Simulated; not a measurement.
{"formula": "La5Al3", "space_group": "I4/mcm", "property": "Bader charges", "method": {"name": "r²SCAN, with Bader's analysis of the density", "program": "our DFT code", "known_error": "In our tests on over 100 crystals, our DFT code's and VASP's mean charges of an element differed by 0.01 e in the median, and by about 0.3 e at most, in perchlorates, where our DFT code's match a calculation with all the electrons."}, "notes": ["Sites are numbered by element in the order of the structure's list, and are given only where an element's atoms differ by 0.05 e or more.", "A Bader charge is not an oxidation state: in a salt it's usually smaller, and in an alloy it also counts how the atoms share the space.", "Our own script averages the atoms' charges, and gives any maximum of the density on a bond between two like atoms of a non-metal or metalloid to those atoms.", "Electrons between the atoms, as in an electride, count as an atom's unless the density has a maximum there."], "caution": "The crystal's structure or ground state is in some doubt; see the notes after the results.", "values": {"mean_charges_e": {"La": 0.9, "Al": -1.5}, "charges_of_unlike_sites_e": {"La1": 0.47, "La2": 1.01, "Al1": -1.27, "Al2": -1.61}, "mean_basin_volumes_Å3": {"La": 28.1, "Al": 34.3}}, "structure": {"cell": {"a": 12.77, "c": 5.974}, "sites": [["La", "4b", 0, 0.5, 0.25], ["La", "16k", 0.0869, 0.2202, 0], ["Al", "4a", 0, 0, 0.25], ["Al", "8h", 0.16, 0.66, 0]], "relaxed_in": "r²SCAN", "starting_structure": "a guess, made by putting other elements into another crystal's structure, and relaxing or resizing it with learned potentials"}, "ground_state": {"method": "r²SCAN", "program": "our DFT code", "energy_above_hull_meV_per_atom": 43, "magnetic_order": "ferromagnetic", "kind_of_order_is_decided_in_this_method": false}, "notes_on_the_results": {"notes": ["The remaining notes are on the crystal's structure and ground state.", "The magnetic order is undecided, since a rougher run with opposed spins, which are slight within the atomic spheres, ended near or below parallel spins and wasn't followed up. DFT often gives a metal weak moments that the real one lacks, so this one's may not be real."]}, "run_times": {"this_property": ["Our DFT code, r²SCAN single point with Bader charges (16 atoms, 180 k-points, spin-polarised): 54 s on 16 vCPUs (AMD EPYC)."]}}